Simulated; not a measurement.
{"property": "how strain changes a point defect's energies", "host": "3C-SiC", "formula": "SiC", "defect": "B on a site of Si paired with B on a site of Si", "symbol": "B_Si–B_Si", "method": "Plane-wave PAW DFT, in a supercell of 256 sites with one k-point away from Γ, Gaussian smearing of 0.01 eV and no symmetry, at 0 K and without vibrations, dispersion or spin–orbit coupling. Each charge starts from its own lowest site, structure and spin, which a search of many sites, rebonded shapes and random moves had found in r²SCAN and HSE06, without strain and with an older build. Other low shapes or spins were tried again here, and any that came lower was taken. HSE06 relaxed the atoms to 0.005 eV/Å without strain, and to 0.01 at each strain of the series. DD-r²SCAN and r²SCAN each moved the atoms again, without strain. Each method has its own lattice and elastic constants, and its cutoff's middle is 390 eV in HSE06, 450 eV in DD-r²SCAN and 450 eV in r²SCAN. DD-r²SCAN is a dielectric-dependent global hybrid on r²SCAN, whose 15.3% of exact exchange is the inverse of r²SCAN's optical permittivity. G₀W₀ gives only the slope of the host's gap, on r²SCAN's orbitals and lattice and among 6×6×6 k-points. Each relaxed cell was searched for lower electronic states, with an open shell's net spin held. A strained one starts from the unstrained structure and magnetic order, so another form may come lower under strain. Dipoles come from the stress less the perfect supercell's, averaged over the defect's own symmetry. Charged formation energies have Kumagai and Oba's correction, with r²SCAN's static permittivity and its slope in the strain. Their dipoles take the band edge's own slope, in place of the program's estimated offset.", "known_error": "Against measurements, and as a share of their mean size, HSE06 missed the volumes of 12 dopants in Si, Ge, GaAs and diamond by 20% on average, the pressure shifts of 16 levels in Si, Ge, GaAs and InP by 19%, and the traceless dipoles of 6 defects in Si and diamond by 26%, with every clear sign right. Most of those levels' shifts are largely the band's own. No other host was checked, and so no oxide or nitride.", "definitions": "Strain and stress are positive in tension. The conventional cell's a lies along x and its b in the plane of x and y, and tensors are listed as xx, yy, zz, yz, xz and xy. The elastic dipole is minus the formation energy's slope in the strain, with the atoms' chemical potentials fixed. The relaxation volume is that energy's slope in the pressure, where 1 Å³ is 6.24 meV/GPa. It's the crystal's change of volume at a fixed number of sites. An atom's listed neighbours are only its nearest, and may leave out bonds that are over about a tenth longer. A charged defect's values depend on where its electrons go, and have the Fermi level tied to the valence band's top unless they name the conduction band. Where a strain splits either edge, dipoles and slopes take its mean, while the series takes the highest valence state and the lowest conduction one. Under biaxial strain the crystal is a film on the named plane with a free face, and under uniaxial stress a bar along the named direction with free sides, both by linear elasticity. Slopes are for the printed orientation under each equivalent plane or direction. The series takes at each sign the one that lowers the energy most, as if the defect could turn. Each charge is oriented and turned by itself, so the difference of two charges' printed slopes needn't be a level's.", "notes": ["At the charge -2: In the search this pair lay above its separated parts at every Fermi level, so it isn't bound, and would last only while they can't move.", "At a biaxial strain of -2% in HSE06, the charge 0 may have changed its form, as an atom moved 0.32 Å."], "host_crystal": {"space_group": "F-43m", "a_b_c_Å": {"HSE06": [4.349, 4.349, 4.349], "DD-r²SCAN": [4.344, 4.344, 4.344], "r²SCAN": [4.357, 4.357, 4.357]}, "volume_per_atom_Å3": {"HSE06": 10.28, "DD-r²SCAN": 10.25, "r²SCAN": 10.34}, "bulk_modulus_GPa": {"HSE06": 232, "DD-r²SCAN": 235, "r²SCAN": 226}, "elastic_constants_in_HSE06_GPa": {"C11": 416, "C12": 140, "C44": 259}, "band_gap_eV": {"HSE06": 2.22, "DD-r²SCAN": 2.6, "r²SCAN": 1.72}, "gap_under_pressure_meV_per_GPa": {"HSE06": -2.6, "DD-r²SCAN": -1.9, "r²SCAN": -2.8, "G₀W₀": -0.7}, "dipole_to_add_per_unit_charge_for_the_conduction_band_in_HSE06_eV": [-0.6, -0.6, -0.6, 0.0, 0.0, 0.0]}, "states": [{"charge": 0, "net_spin_μB": 0, "structure_in_HSE06": {"point_group_within_0.04_Å": "m", "in_words": "One B has 3 C at 1.63 Å, and lies 0.45 Å from a site of Si, which in the perfect crystal has 4 neighbours at a mean 1.88 Å. One B has 3 C at 1.58 to 1.69 Å, and lies 0.15 Å from a site of Si, which in the perfect crystal has 4 neighbours at a mean 1.88 Å. The host's other largest moves are C by 0.54 Å.", "nearest_atoms_Å": ["B 0.06 1.19 1.19", "B -0.06 -1.19 -1.19", "C 1.33 0.53 0.53", "C -0.81 0.04 -1.95", "C -0.81 -1.95 0.04", "C 1.17 -1.95 -1.95", "C -0.83 2.25 0.22", "C -0.83 0.22 2.25"]}, "Bader_charges_and_volumes_in_HSE06": "B +1.87 e and 3.3 Å³; B +1.78 e and 3.1 Å³; the perfect host's C -2.86 e and 16.3 Å³; the perfect host's Si +2.86 e and 4.3 Å³", "elastic_dipole_eV": {"HSE06": [-11.5, -15.6, -15.6, 1.1, 5.6, 5.6], "DD-r²SCAN": [-11.6, -15.2, -15.2, 1.4, 5.5, 5.5], "r²SCAN": [-12.3, -14.5, -14.5, 1.6, 4.5, 4.5]}, "relaxation_volume_Å3": {"HSE06": -9.8, "DD-r²SCAN": -9.5, "r²SCAN": -9.8}, "slopes_of_the_formation_energy": {"meV_per_%_of_biaxial_strain": {"(0 0 1), (0 1 0)": {"HSE06": 166, "DD-r²SCAN": 168, "r²SCAN": 175}, "(1 0 0)": {"HSE06": 234, "DD-r²SCAN": 228, "r²SCAN": 211}}, "meV_per_%_of_strain_under_uniaxial_stress": {"[1 1 0], [1 0 1]": {"HSE06": 35, "DD-r²SCAN": 37, "r²SCAN": 50}, "[1 -1 0], [1 0 -1]": {"HSE06": 140, "DD-r²SCAN": 141, "r²SCAN": 135}, "[0 1 1]": {"HSE06": 113, "DD-r²SCAN": 108, "r²SCAN": 97}, "[0 1 -1]": {"HSE06": 134, "DD-r²SCAN": 134, "r²SCAN": 127}}}}, {"charge": -1, "net_spin_μB": 1, "structure_in_HSE06": {"point_group_within_0.04_Å": "m", "in_words": "One B has 3 C at 1.65 to 1.66 Å, and lies 0.35 Å from a site of Si, which in the perfect crystal has 4 neighbours at a mean 1.88 Å. One B has 4 C at 1.67 to 1.78 Å, and lies on a site of Si, which in the perfect crystal has 4 neighbours at a mean 1.88 Å. The largest moments, in μB, are 0.47 on C.", "nearest_atoms_Å": ["B 0.10 1.19 1.19", "B -0.10 -1.19 -1.19", "C -0.91 -0.01 -2.00", "C -0.91 -2.00 -0.01", "C 1.09 -2.01 -2.01", "C 1.19 0.30 0.30", "C -0.91 2.20 0.17", "C -0.91 0.17 2.20", "C 1.13 2.22 2.22"]}, "Bader_charges_and_volumes_in_HSE06": "B +1.81 e and 3.4 Å³; B +1.78 e and 3.1 Å³", "elastic_dipole_eV": {"HSE06": [-15.8, -14.3, -14.3, 3.1, 2.8, 2.8], "DD-r²SCAN": [-15.5, -13.9, -13.9, 3.3, 3.0, 3.0], "r²SCAN": [-15.4, -14.0, -14.0, 2.9, 2.8, 2.8]}, "relaxation_volume_Å3": {"HSE06": -10.2, "DD-r²SCAN": -9.9, "r²SCAN": -10.3}, "relaxation_volume_with_the_Fermi_level_at_the_conduction_band_Å3": {"HSE06": -9.8, "DD-r²SCAN": -9.6, "r²SCAN": -9.8}, "slopes_of_the_formation_energy": {"meV_per_%_of_biaxial_strain": {"(0 0 1), (0 1 0)": {"HSE06": 205, "DD-r²SCAN": 203, "r²SCAN": 204}, "(1 0 0)": {"HSE06": 181, "DD-r²SCAN": 177, "r²SCAN": 181}}, "meV_per_%_of_strain_under_uniaxial_stress": {"[1 1 0], [1 0 1]": {"HSE06": 82, "DD-r²SCAN": 79, "r²SCAN": 82}, "[1 -1 0], [1 0 -1]": {"HSE06": 135, "DD-r²SCAN": 136, "r²SCAN": 134}, "[0 1 1]": {"HSE06": 66, "DD-r²SCAN": 63, "r²SCAN": 69}, "[0 1 -1]": {"HSE06": 125, "DD-r²SCAN": 125, "r²SCAN": 123}}}}, {"charge": -2, "net_spin_μB": 0, "structure_in_HSE06": {"point_group_within_0.04_Å": "mm2", "in_words": "One B has 4 C at 1.76 to 1.79 Å, and lies on a site of Si, which in the perfect crystal has 4 neighbours at a mean 1.88 Å. A second has the same distances.", "nearest_atoms_Å": ["B 0.00 1.05 1.05", "B 0.00 -1.05 -1.05", "C -1.01 -0.07 -2.10", "C -1.01 -2.10 -0.07", "C 0.94 0.00 0.00", "C -1.01 2.10 0.07", "C -1.01 0.07 2.10", "C 1.02 -2.09 -2.09", "C 1.02 2.09 2.09"]}, "Bader_charges_and_volumes_in_HSE06": "B +1.71 e and 3.4 Å³; B +1.71 e and 3.4 Å³", "elastic_dipole_eV": {"HSE06": [-17.4, -17.3, -17.3, 0.2, 0.0, 0.0], "DD-r²SCAN": [-17.0, -16.8, -16.8, 0.2, 0.0, 0.0], "r²SCAN": [-16.9, -16.7, -16.7, 0.2, 0.0, 0.0]}, "relaxation_volume_Å3": {"HSE06": -12.0, "DD-r²SCAN": -11.5, "r²SCAN": -11.9}, "relaxation_volume_with_the_Fermi_level_at_the_conduction_band_Å3": {"HSE06": -11.1, "DD-r²SCAN": -10.9, "r²SCAN": -11.0}, "slopes_of_the_formation_energy": {"meV_per_%_of_biaxial_strain": {"(0 0 1), (0 1 0)": {"HSE06": 231, "DD-r²SCAN": 228, "r²SCAN": 228}, "(1 0 0)": {"HSE06": 228, "DD-r²SCAN": 225, "r²SCAN": 225}}, "meV_per_%_of_strain_under_uniaxial_stress": {"[1 1 0], [1 -1 0], [1 0 -1], [0 1 -1], [1 0 1]": {"HSE06": 122, "DD-r²SCAN": 121, "r²SCAN": 121}, "[0 1 1]": {"HSE06": 119, "DD-r²SCAN": 118, "r²SCAN": 118}}}}], "levels": [{"transition": "(0/-1)", "above_the_valence_band_eV": {"HSE06": 1.04, "DD-r²SCAN": 1.07, "r²SCAN": 0.66}, "growth_of_its_distance_from_the_valence_band_meV_per_GPa": {"HSE06": -3, "DD-r²SCAN": -2, "r²SCAN": -3}, "growth_of_its_distance_from_the_conduction_band_meV_per_GPa": {"HSE06": 0, "DD-r²SCAN": 0, "r²SCAN": 0}}, {"transition": "(-1/-2)", "above_the_valence_band_eV": {"HSE06": 1.19, "DD-r²SCAN": 1.4, "r²SCAN": 0.9}, "growth_of_its_distance_from_the_valence_band_meV_per_GPa": {"HSE06": -11, "DD-r²SCAN": -10, "r²SCAN": -10}, "growth_of_its_distance_from_the_conduction_band_meV_per_GPa": {"HSE06": 8, "DD-r²SCAN": 8, "r²SCAN": 7}}], "agreement_of_the_methods": "Each of the defect's volumes and slopes has 3 methods. Of the 23 that aren't close to zero, they agree on every sign, and their range is a median 4% of the largest size. They agree on the order of the charges' volumes.", "series_in_HSE06": {"hydrostatic_pressure": {"volume_change_%": [-1.5, 0.0, 1.5], "pressure_GPa": [3.59, 0.0, -3.38], "band_gap_eV": [2.214, 2.224, 2.232], "charge_0": {"change_in_formation_energy_meV": [-220, 0, 207], "mean_distance_from_B_to_its_3_nearest_C_Å": [1.635, 1.642, 1.649]}, "charge_-1": {"change_in_formation_energy_meV": [-230, 0, 216], "mean_distance_from_B_to_its_3_nearest_C_Å": [1.645, 1.651, 1.657], "mean_distance_from_B_to_its_4_nearest_C_Å": [1.728, 1.738, 1.747]}, "charge_-2": {"change_in_formation_energy_meV": [-267, 0, 256], "mean_distance_from_B_to_its_4_nearest_C_Å": [1.756, 1.767, 1.777]}, "(0/-1)_above_the_valence_band_eV": [1.031, 1.041, 1.05], "(-1/-2)_above_the_valence_band_eV": [1.151, 1.188, 1.228]}, "biaxial_strain_on_(0 0 1)_unless_another_is_named": {"strain_%": [-2.0, -1.0, 0.0, 1.0, 2.0], "stress_GPa": [-9.89, -4.78, 0.0, 4.47, 8.65], "volume_change_per_unit_strain": 1.33, "band_gap_eV": [2.02, 2.123, 2.224, 2.052, 1.89], "rise_of_the_valence_top_beyond_its_mean_slope_meV": [89, 42, 0, 77, 153], "what_spin–orbit_coupling_would_add_to_that_rise_meV": [-1, -1, 0, -5, -6], "charge_0": {"plane": ["(1 0 0)", "(1 0 0)", null, "(0 0 1)", "(0 0 1)"], "change_in_formation_energy_meV": [-610, -260, 0, 153, 282], "mean_distance_from_B_to_its_3_nearest_C_Å": [1.609, 1.627, 1.642, 1.645, 1.648]}, "charge_-1": {"plane": ["(0 0 1)", "(0 0 1)", null, "(1 0 0)", "(1 0 0)"], "change_in_formation_energy_meV": [-538, -256, 0, 95, 175], "mean_distance_from_B_to_its_3_nearest_C_Å": [1.641, 1.646, 1.651, 1.656, 1.661], "mean_distance_from_B_to_its_4_nearest_C_Å": [1.72, 1.729, 1.738, 1.745, 1.752]}, "charge_-2": {"plane": ["(0 0 1)", "(0 0 1)", null, "(1 0 0)", "(1 0 0)"], "change_in_formation_energy_meV": [-656, -319, 0, 70, 138], "mean_distance_from_B_to_its_4_nearest_C_Å": [1.748, 1.757, 1.767, 1.777, 1.787]}, "(0/-1)_above_the_valence_band_eV": [1.113, 1.045, 1.041, 0.983, 0.934], "(-1/-2)_above_the_valence_band_eV": [1.07, 1.126, 1.188, 1.164, 1.152], "notes": ["At -2%, the two levels of the charge -1 are in reverse order, so it isn't stable at any Fermi level there."]}, "uniaxial_stress_along_[1 1 0]_unless_another_is_named": {"strain_%": [-1.0, 0.0, 1.0], "stress_GPa": [-5.02, 0.0, 4.76], "volume_change_per_unit_strain": 0.7, "band_gap_eV": [2.122, 2.224, 2.128], "rise_of_the_valence_top_beyond_its_mean_slope_meV": [70, 0, 40], "what_spin–orbit_coupling_would_add_to_that_rise_meV": [-6, 0, -4], "charge_0": {"direction": ["[1 -1 0]", null, "[1 1 0]"], "change_in_formation_energy_meV": [-142, 0, 19], "mean_distance_from_B_to_its_3_nearest_C_Å": [1.636, 1.642, 1.639]}, "charge_-1": {"direction": ["[1 -1 0]", null, "[0 1 1]"], "change_in_formation_energy_meV": [-207, 0, 17], "mean_distance_from_B_to_its_3_nearest_C_Å": [1.645, 1.651, 1.65], "mean_distance_from_B_to_its_4_nearest_C_Å": [1.733, 1.738, 1.74]}, "charge_-2": {"direction": ["[1 1 0]", null, "[0 1 1]"], "change_in_formation_energy_meV": [-265, 0, 35], "mean_distance_from_B_to_its_4_nearest_C_Å": [1.762, 1.767, 1.773]}, "(0/-1)_above_the_valence_band_eV": [0.977, 1.041, 1.04], "(-1/-2)_above_the_valence_band_eV": [1.13, 1.188, 1.206]}}, "run_times": ["r²SCAN relaxation and search for lower states of the perfect supercell, in the DFT code (256 atoms): 128 s on 8 vCPUs (AMD EPYC).", "r²SCAN relaxation, in the DFT code, 2 runs (256 atoms): 61 to 86 s each on 8 vCPUs (AMD EPYC).", "HSE06 relaxation and search for lower states of the perfect supercell, in the DFT code (256 atoms): 32 s on one H200.", "HSE06 relaxation and search for lower states, in the DFT code, 3 runs (256 atoms): 29 to 37 s each on one H100.", "HSE06 relaxations and searches for lower states under strain of the perfect supercell, in the DFT code, 5 runs (256 atoms): 43 to 83 s each on one H200.", "HSE06 relaxations and searches for lower states under strain of the perfect supercell, in the DFT code (256 atoms): 48 s on one H100.", "HSE06 relaxations and searches for lower states under strain, in the DFT code, 3 runs (256 atoms): 148 to 184 s each on one H100.", "DD-r²SCAN relaxation and search for lower states of the perfect supercell, in the DFT code (256 atoms): 35 s on one H200.", "DD-r²SCAN relaxation and search for lower states, in the DFT code, 3 runs (256 atoms): 34 to 72 s each on one H100.", "r²SCAN relaxation and search for lower states, in the DFT code, 3 runs (256 atoms): 185 to 314 s each on 8 vCPUs (AMD EPYC)."]}